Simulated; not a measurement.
{"material": "I-42m Cu₂ZnSiTe₄(001) on P4₂/nmc ZrO₂(001)", "family": "junctions of semiconductors and insulators", "design": {"substrate": "ZrO2 P4_2/nmc", "film": "Cu2ZnSiTe4", "fit": 1}, "method": "One abrupt interface between two stoichiometric slabs in vacuum, at 0 K, with the film strained to the substrate. Indices are on the axes of each space group's standard setting. Each crystal was relaxed beforehand in r²SCAN+rVV10 in VASP. The learned potential PET-MAD ranked its faces and endings, and with D3 chose the arrangement, and but for magnetic metals and some other magnets set the film's thinning and inner displacements and each slab's far face, which DFT holds as they are. r²SCAN+rVV10 in our DFT code (PAW, 480 eV, dipole correction) relaxed up to 6 Å on each side of the interface, and the same atoms of each slab alone, for up to three pairs of endings. The values are those of the pair with the highest work of separation less the cost of its two cuts, which is the potential's less what the bare slabs gain in DFT. Band edges are those of the unstrained bulk crystals in HSE06, plus any spin–orbit shift from r²SCAN in VASP, lined up by the atoms' potentials in each slab's middle, and followed to the interface along any field there.", "check_against_measurements": {"summary": "The valence offsets were compared with published measurements on 103 pairs, whatever face was measured, and the conduction offsets on 40, many of them derived from measured gaps. They were 0.91 and 0.93 eV off (root mean square). Half of the valence offsets were within 0.38 eV, but 19 missed by over 1 eV, and the worst by 3.9 eV. Sorted afterwards, those with a face that is said to be made neutral by a partly filled plane, or with a warning of a field, did no better than predicting no change, and those with a gap of over 6 eV were about 1.2 eV off. The work and the dipole are unchecked. About a fifth of the library was added after this comparison: most of its magnets, ordered alloys and semimetals, every crystal of over 24 atoms, and those with Pr, Nd or a noble gas.", "properties": {"valence offset": {"bar": "missed, with a mean error in a change of 0.92 eV, against a bar of 0.35 and 1.76 for predicting no change", "least_change_taken_as_resolved": "0.95 eV"}, "conduction offset": {"bar": "missed, with a mean error in a change of 0.70 eV, against a bar of 0.35 and 1.42 for predicting no change", "least_change_taken_as_resolved": "0.95 eV"}}}, "warnings": ["Nothing tests how far the two crystals would react in time, or whether this interface could be grown. Other faces, endings or oxygen contents can give very different values."], "caution": "Some of these results are doubtful; see the notes after them.", "substrate": {"formula": "ZrO2", "space_group": "P4_2/nmc", "lattice_lengths_A": [3.596, 3.596, 5.201], "face": "(001)", "cells_in_the_ending": 1, "outer_planes_before_relaxing": "O, Zr at 1.0 Å, O at 2.1 Å, O at 2.6 Å", "on_the_relaxed_bare_face": "each element's outermost atom lies at a depth of 0.0 Å for O and 0.9 Å for Zr", "hse06_gap_eV": 5.69, "r2scan_rvv10_gap_without_spin_orbit_coupling_eV": 4.58, "spin_orbit_coupling_included": true, "bare_ionisation_energy_eV": 8.9, "bare_electron_affinity_eV": 3.2}, "film": {"formula": "Cu2ZnSiTe4", "space_group": "I-42m", "lattice_lengths_A": [5.952, 5.952, 11.845], "face": "(001)", "cells_in_the_ending": 1, "outer_planes_before_relaxing": "Cu, Te₂ at 1.4 Å, ZnSi at 3.0 Å (the cut goes through a plane of Cu₂, and leaves it partly filled, with Cu)", "on_the_relaxed_bare_face": "each element's outermost atom lies at a depth of 0.0 Å for Cu, 0.3 Å for Te, 1.8 Å for Zn and 1.9 Å for Si", "note": "The lattice lengths are the unstrained crystal's, and the bare levels the strained film's.", "hse06_gap_eV": 0.88, "r2scan_rvv10_gap_without_spin_orbit_coupling_eV": 0.5, "spin_orbit_coupling_included": true, "bare_ionisation_energy_eV": 4.58, "bare_electron_affinity_eV": 3.71}, "fit": "2 cells of Cu₂ZnSiTe₄(001) on 5 of ZrO₂(001), with [1-10] along [120], in 64.7 Å² and 169 atoms; the film is strained by −4.5% and −4.5% in the plane and +5.4% along its normal", "values": {"valence_offset_eV": 4.77, "conduction_offset_eV": -0.05, "work_of_separation_J_per_m2": 0.52, "shortest_distance_across_A": 1.95, "interface_dipole_eV": 0.46, "alignment": "between types I and II, as the two conduction edges are nearly level"}, "standard_errors": {}, "definitions": {"valence_offset_eV": "The film's valence edge less the substrate's.", "conduction_offset_eV": "The film's conduction edge less the substrate's.", "work_of_separation_J_per_m2": "The energy to part the interface into two relaxed slabs, with the film still strained.", "shortest_distance_across_A": "The shortest distance between an atom of the substrate and one of the film.", "interface_dipole_eV": "How far joining raises the film's levels against the substrate's, from where a common vacuum level puts them."}, "search": ["the learned potential PET-MAD, with D3's dispersion, relaxed 32 placings, and has a work of separation of 0.69 J/m² for this one", "ZrO₂ ends, before relaxing and in one cell of its face, in O, Zr at 1.0 Å, O at 2.1 Å, O at 2.6 Å", "Cu₂ZnSiTe₄ ends, before relaxing and in one cell of its face, in Cu, Te₂ at 1.4 Å, ZnSi at 3.0 Å (the cut goes through a plane of Cu₂, and leaves it partly filled, with Cu)"], "other_endings": [], "bonding": "shortest distance across 1.95 Å (Cu–O, the film's atom first); contacts within 1.17 times their covalent radii and 0.7 Å of both atoms' shortest: Cu–O 3.1 per nm² at 1.95 Å", "structure": {"cell_A": [[3.596, 7.192, 0.0], [-7.192, 3.596, 0.0], [0.0, 0.0, 56.0]], "symbols": "O Zr O O Zr O O Zr O O Zr O O Zr O O Zr O O Zr O O Zr O O Zr O O Zr O O Zr O O Zr O O Zr O O Zr O O Zr O O Zr O O Zr O O Zr O O Zr O O Zr O O Zr O O Zr O O Zr O O Zr O O Zr O O Zr O O Zr O O Zr O O Zr O O Zr O O Zr O O Zr O O Zr O O Zr O O Zr O Cu Te Te Zn Si Te Te Cu Cu Te Te Zn Si Te Te Cu Cu Te Te Zn Si Te Te Cu Cu Te Te Zn Si Te Te Cu Cu Te Te Zn Si Te Te Cu Cu Te Te Zn Si Te Te Cu Cu Te Te Zn Si Te Te Cu Cu Te Te Zn Si Te Te Cu", "substrate_atoms": 105, "positions_from_the_learned_potential_A": [[-1.82, 3.6, 6.62], [-1.81, 5.4, 7.57], [-3.61, 5.4, 8.51], [-1.81, 3.6, 9.24], [-3.61, 3.6, 10.21], [-3.6, 5.4, 11.22], [-1.8, 3.6, 11.82], [-1.8, 5.39, 12.83], [-3.6, 5.39, 13.87], [-1.8, 3.6, 14.39], [-3.6, 3.6, 15.43], [-3.6, 5.39, 16.47], [-1.8, 3.6, 16.99], [-1.8, 5.39, 18.03], [-3.59, 5.42, 19.08], [-1.81, 3.62, 19.68], [-3.6, 3.62, 20.64], [-3.82, 5.41, 21.64], [-2.0, 3.61, 22.44], [-1.8, 5.42, 23.31], [-3.74, 5.44, 24.25], [-1.82, 7.2, 6.62], [-1.81, 9.0, 7.57], [-3.61, 9.0, 8.51], [-1.81, 7.2, 9.24], [-3.61, 7.19, 10.21], [-3.6, 8.99, 11.22], [-1.8, 7.19, 11.82], [-1.8, 8.99, 12.83], [-3.6, 8.99, 13.87], [-1.8, 7.19, 14.39], [-3.6, 7.19, 15.43], [-3.6, 8.99, 16.47], [-1.8, 7.19, 16.99], [-1.8, 8.99, 18.03], [-3.59, 9.02, 19.07], [-1.81, 7.22, 19.66], [-3.59, 7.19, 20.63], [-3.75, 9.0, 21.65], [-2.01, 7.19, 22.38], [-1.98, 8.99, 23.27], [-3.72, 9.02, 24.28], [-5.41, 3.6, 6.62], [-5.41, 5.4, 7.57], [-0.02, 1.81, 8.51], [-5.41, 3.6, 9.24], [3.58, 7.19, 10.21], [-0.01, 1.8, 11.22], [-5.4, 3.6, 11.82], [-5.39, 5.39, 12.83], [0.0, 1.8, 13.87], [-5.39, 3.6, 14.39], [0.0, 0.0, 15.43], [0.0, 1.8, 16.47], [-5.39, 3.6, 16.99], [-5.39, 5.39, 18.03], [0.0, 1.83, 19.08], [-5.4, 3.63, 19.66], [0.0, 0.02, 20.63], [-0.12, 1.82, 21.65], [-5.58, 3.6, 22.36], [-5.52, 5.41, 23.22], [-0.14, 1.79, 24.26], [1.78, 3.6, 6.62], [1.78, 5.4, 7.57], [-0.02, 5.4, 8.51], [1.78, 3.6, 9.24], [-0.02, 3.6, 10.21], [-0.01, 5.4, 11.22], [1.8, 3.6, 11.82], [1.8, 5.39, 12.83], [0.0, 5.39, 13.87], [-5.39, 7.19, 14.39], [0.0, 3.6, 15.43], [0.0, 5.39, 16.47], [-5.39, 7.19, 16.99], [1.8, 5.39, 18.03], [0.0, 5.42, 19.07], [1.79, 3.63, 19.65], [0.01, 3.61, 20.63], [-0.22, 5.41, 21.64], [1.61, 3.63, 22.36], [1.75, 5.42, 23.27], [-0.03, 5.46, 24.24], [1.78, 7.2, 6.62], [-1.81, 1.8, 7.57], [-3.61, 1.81, 8.51], [1.78, 7.2, 9.24], [-0.02, 7.19, 10.21], [-0.01, 8.99, 11.22], [1.8, 7.19, 11.82], [-1.8, 1.8, 12.83], [-3.6, 1.8, 13.87], [1.8, 7.19, 14.39], [0.0, 7.19, 15.43], [-3.6, 1.8, 16.47], [1.8, 7.19, 16.99], [-1.8, 1.8, 18.03], [-3.6, 1.82, 19.07], [1.79, 7.22, 19.65], [0.01, 7.2, 20.62], [-0.12, 9.0, 21.65], [1.63, 7.21, 22.35], [-2.04, 1.8, 23.29], [-0.22, 8.97, 24.24], [0.81, 4.49, 49.38], [1.75, 6.62, 49.1], [-1.94, 7.74, 49.11], [-3.7, 8.97, 47.56], [-5.5, 5.37, 47.46], [-4.63, 7.16, 45.89], [-6.37, 3.59, 45.89], [-2.8, 6.28, 44.36], [0.79, 4.48, 44.37], [-1.94, 8.1, 42.84], [1.74, 6.25, 42.84], [-5.5, 5.37, 41.25], [-3.7, 8.96, 41.25], [-6.43, 3.53, 39.65], [-4.58, 7.21, 39.65], [0.79, 4.48, 38.12], [-2.8, 6.28, 38.13], [1.65, 6.3, 36.6], [-1.86, 8.05, 36.6], [-3.7, 8.96, 35.01], [-5.5, 5.37, 35.01], [-4.63, 7.12, 33.41], [-6.38, 3.61, 33.41], [-2.8, 6.28, 31.89], [0.79, 4.48, 31.89], [-1.94, 8.09, 30.34], [1.73, 6.26, 30.34], [-5.5, 5.38, 28.72], [-3.7, 8.98, 28.73], [-6.26, 3.45, 27.16], [-4.75, 7.32, 27.16], [-0.78, 1.37, 26.03], [-4.58, 2.69, 49.38], [-3.65, 4.83, 49.1], [-0.14, 2.35, 49.11], [-1.9, 3.57, 47.56], [-0.1, 7.17, 47.46], [-2.83, 1.76, 45.89], [-0.98, 5.39, 45.89], [-1.0, 0.88, 44.36], [-4.6, 2.68, 44.37], [-0.15, 2.7, 42.84], [-3.66, 4.45, 42.84], [-0.11, 7.17, 41.25], [-1.91, 3.57, 41.25], [-1.03, 5.33, 39.65], [-2.78, 1.82, 39.65], [-4.6, 2.68, 38.12], [-1.01, 0.88, 38.13], [-3.74, 4.5, 36.6], [-0.06, 2.65, 36.6], [-1.91, 3.57, 35.01], [-0.11, 7.17, 35.01], [-2.83, 1.73, 33.41], [-0.99, 5.41, 33.41], [-1.0, 0.88, 31.89], [-4.6, 2.68, 31.89], [-0.13, 2.69, 30.38], [-3.68, 4.47, 30.38], [-0.12, 7.16, 28.69], [-1.91, 3.57, 28.81], [-0.94, 5.19, 27.17], [-2.89, 1.94, 27.19], [-3.05, 5.79, 26.02]], "relaxed_positions_A": [[-1.82, 3.6, 6.62], [-1.81, 5.4, 7.57], [-3.61, 5.4, 8.51], [-1.81, 3.6, 9.24], [-3.61, 3.6, 10.21], [-3.6, 5.4, 11.22], [-1.8, 3.6, 11.82], [-1.8, 5.39, 12.83], [-3.6, 5.39, 13.87], [-1.8, 3.6, 14.39], [-3.6, 3.6, 15.43], [-3.6, 5.39, 16.47], [-1.8, 3.6, 16.99], [-1.8, 5.39, 18.03], [-3.59, 5.4, 19.05], [-1.81, 3.6, 19.67], [-3.61, 3.6, 20.65], [-3.7, 5.39, 21.63], [-1.88, 3.6, 22.44], [-1.77, 5.41, 23.33], [-3.68, 5.42, 24.22], [-1.82, 7.2, 6.62], [-1.81, 9.0, 7.57], [-3.61, 9.0, 8.51], [-1.81, 7.2, 9.24], [-3.61, 7.19, 10.21], [-3.6, 8.99, 11.22], [-1.8, 7.19, 11.82], [-1.8, 8.99, 12.83], [-3.6, 8.99, 13.87], [-1.8, 7.19, 14.39], [-3.6, 7.19, 15.43], [-3.6, 8.99, 16.47], [-1.8, 7.19, 16.99], [-1.8, 8.99, 18.03], [-3.6, 8.99, 19.04], [-1.8, 7.2, 19.64], [-3.6, 7.18, 20.65], [-3.65, 9.0, 21.62], [-1.9, 7.18, 22.34], [-1.93, 8.98, 23.27], [-3.67, 9.0, 24.24], [-5.41, 3.6, 6.62], [-5.41, 5.4, 7.57], [-0.02, 1.81, 8.51], [-5.41, 3.6, 9.24], [3.58, 7.19, 10.21], [-0.01, 1.8, 11.22], [-5.4, 3.6, 11.82], [-5.39, 5.39, 12.83], [0.0, 1.8, 13.87], [-5.39, 3.6, 14.39], [0.0, 0.0, 15.43], [0.0, 1.8, 16.47], [-5.39, 3.6, 16.99], [-5.39, 5.39, 18.03], [-0.0, 1.8, 19.05], [-5.4, 3.6, 19.64], [-0.01, 0.02, 20.65], [-0.01, 1.82, 21.62], [-5.47, 3.59, 22.33], [-5.47, 5.4, 23.24], [-0.07, 1.78, 24.22], [1.78, 3.6, 6.62], [1.78, 5.4, 7.57], [-0.02, 5.4, 8.51], [1.78, 3.6, 9.24], [-0.02, 3.6, 10.21], [-0.01, 5.4, 11.22], [1.8, 3.6, 11.82], [1.8, 5.39, 12.83], [0.0, 5.39, 13.87], [-5.39, 7.19, 14.39], [0.0, 3.6, 15.43], [0.0, 5.39, 16.47], [-5.39, 7.19, 16.99], [1.8, 5.39, 18.03], [-0.0, 5.39, 19.05], [1.79, 3.6, 19.63], [0.01, 3.61, 20.65], [-0.09, 5.4, 21.63], [1.73, 3.61, 22.33], [1.78, 5.41, 23.27], [0.03, 5.49, 24.21], [1.78, 7.2, 6.62], [-1.81, 1.8, 7.57], [-3.61, 1.81, 8.51], [1.78, 7.2, 9.24], [-0.02, 7.19, 10.21], [-0.01, 8.99, 11.22], [1.8, 7.19, 11.82], [-1.8, 1.8, 12.83], [-3.6, 1.8, 13.87], [1.8, 7.19, 14.39], [0.0, 7.19, 15.43], [-3.6, 1.8, 16.47], [1.8, 7.19, 16.99], [-1.8, 1.8, 18.03], [-3.6, 1.8, 19.05], [1.79, 7.19, 19.64], [-0.0, 7.2, 20.64], [-0.03, 8.99, 21.63], [1.75, 7.22, 22.33], [-1.97, 1.79, 23.33], [-0.18, 8.91, 24.2], [0.83, 4.49, 49.29], [1.77, 6.63, 49.01], [-1.92, 7.75, 49.02], [-3.68, 8.97, 47.47], [-5.48, 5.38, 47.37], [-4.61, 7.16, 45.8], [-6.36, 3.59, 45.8], [-2.78, 6.28, 44.27], [0.81, 4.48, 44.28], [-1.93, 8.1, 42.75], [1.75, 6.25, 42.75], [-5.48, 5.37, 41.16], [-3.69, 8.97, 41.16], [-6.41, 3.53, 39.56], [-4.57, 7.21, 39.56], [0.81, 4.48, 38.03], [-2.79, 6.28, 38.04], [1.67, 6.3, 36.51], [-1.84, 8.05, 36.51], [-3.69, 8.97, 34.92], [-5.49, 5.37, 34.92], [-4.61, 7.13, 33.32], [-6.36, 3.62, 33.32], [-2.78, 6.28, 31.79], [0.81, 4.48, 31.8], [-1.92, 8.08, 30.25], [1.74, 6.27, 30.25], [-5.48, 5.38, 28.66], [-3.68, 8.98, 28.66], [-6.23, 3.46, 27.07], [-4.73, 7.31, 27.07], [-0.76, 1.36, 26.0], [-4.57, 2.69, 49.29], [-3.63, 4.83, 49.01], [-0.13, 2.35, 49.02], [-1.88, 3.58, 47.47], [-0.09, 7.17, 47.37], [-2.81, 1.77, 45.8], [-0.96, 5.39, 45.8], [-0.99, 0.89, 44.27], [-4.59, 2.68, 44.28], [-0.13, 2.71, 42.75], [-3.64, 4.46, 42.75], [-0.09, 7.17, 41.16], [-1.89, 3.58, 41.16], [-1.01, 5.33, 39.56], [-2.77, 1.82, 39.56], [-4.58, 2.68, 38.03], [-0.99, 0.89, 38.04], [-3.73, 4.5, 36.51], [-0.05, 2.66, 36.51], [-1.89, 3.57, 34.92], [-0.09, 7.17, 34.92], [-2.81, 1.73, 33.32], [-0.97, 5.42, 33.32], [-0.99, 0.89, 31.79], [-4.59, 2.68, 31.8], [-0.11, 2.69, 30.31], [-3.67, 4.48, 30.31], [-0.09, 7.17, 28.6], [-1.89, 3.58, 28.77], [-0.9, 5.18, 27.09], [-2.88, 1.97, 27.09], [-3.0, 5.82, 26.0]], "largest_force_eV_per_A": 0.051}, "notes_on_the_results": {"known_limit": "Our DFT code often warns that a k-mesh, which is shifted off Γ, lacks the crystal's symmetry. For 107 bulk crystals with that warning, the HSE06 gaps were within 0.1 eV of VASP's. Its effect on the slabs is untested. ", "warnings": ["Cu₂ZnSiTe₄'s bare levels, and so the dipole, are those of its partly filled plane, and may be far from a real surface's. So may the line-up, where the crystals hardly bond.", "Alone, the slab of Cu₂ZnSiTe₄ has rearranged, moving an atom of Cu by 1.2 Å. Its bare levels are that slab's, and the work is measured against it."]}, "run_times": ["structure search with the learned potential PET-MAD and D3 (169 atoms): 288 s on 16 vCPUs (Intel Xeon).", "r²SCAN+rVV10 potentials and edges of a bulk crystal in our DFT code, 2 runs (6 to 8 atoms): 4 to 8 s each on 16 vCPUs (AMD EPYC).", "HSE06 band edges of a bulk crystal in our DFT code, 2 runs (6 to 8 atoms): 6 to 17 s each on 16 vCPUs (AMD EPYC).", "r²SCAN+rVV10 relaxation of a slab in our DFT code, 3 runs (64 to 169 atoms): 69 to 1,469 s each on 16 vCPUs (Intel Xeon).", "r²SCAN+rVV10 single point of a slab in our DFT code, 3 runs (64 to 169 atoms): 98 to 797 s each on 16 vCPUs (Intel Xeon)."]}